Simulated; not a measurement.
{"series": "Wet etching by water, helped by H₃PO₄, with 3 further water molecules: Si–OH, with OH or CH₃ on the centre", "what_changes": "the number of CH₃ groups on the centre", "about": "These values are gathered from the members' own records, and the series may have further members that aren't given here. A pair of members is compared in the methods that have both. The methods disagree on it if two put it in opposite orders, each by more than any stated margin, and it's otherwise too close to tell if one is within that margin. Signs are counted likewise. A percentage is null where the mean size is within the margin. Agreement between methods doesn't show that they're right.", "quantities": [{"quantity": "the free-energy barrier at 25 °C, in kJ/mol, as the largest rise from the separate reactants, their complex or an intermediate", "methods_and_checks": ["Each cluster is a free molecule, whose name gives the bond that breaks after a dash, or as atoms 1 and 2 of its SMILES, and one step's rate isn't a film's etch rate. The functionals' values are def2-TZVPD single points by PySCF 2.15.1, in SMD water unless another continuum is named, on B3LYP-D4's structures, which a learned potential proposed, and with B3LYP-D4's vibrations. Any CCSD(T) is Psi4 1.11's DLPNO, with MP2's correction to the basis limit and ωB97M-V's solvation. The separate reactants are the cluster alone, and the etchant with its waters, each at 1 mol/L but for water, which is pure. Every method's barrier is along the path whose top is the lowest found by ωB97M-V, though it may start from a minimum beside that path, and every method's highest free energy is on that same path, which needn't be the lowest by the other methods. These calculations missed their check against measurements. ωB97M-V's barriers are 13 kJ/mol (17%) off on average for molecules in water, and order 49 of 53 clearly different pairs rightly, but its differences are about as far off as the measured ones are large. Against films' etch rates it's 27 kJ/mol (30%) off for Si, Ge and their compounds, and 44 (54%) too low for metals' oxides. It orders only 24 of 35 clear pairs of films rightly, and wrongly makes nitride faster than silica in dilute HF, and Ge slower than Si in H₂O₂.", "Water's own path also runs in such a bath, so a barrier above water's doesn't mean that this etchant slows the step."], "members": [{"member": "Si(OH)₃–OH", "note": "Associative.", "ωB97M-V": 78.7, "PBE0-D3(BJ)": 75.7, "r²SCAN-D4": 68.1, "LC-ωPBE-D3(BJ)": 77.4, "ωB97M-V in C-PCM": 94.2}, {"member": "Si(CH₃)(OH)₂–OH", "note": "Associative.", "ωB97M-V": 83.2, "PBE0-D3(BJ)": 79.1, "r²SCAN-D4": 73.7, "LC-ωPBE-D3(BJ)": 81.3, "ωB97M-V in C-PCM": 89.7}, {"member": "Si(CH₃)₂(OH)–OH", "note": "Direct.", "ωB97M-V": 83.4, "PBE0-D3(BJ)": 87.2, "r²SCAN-D4": 83.6, "LC-ωPBE-D3(BJ)": 86.8, "ωB97M-V in C-PCM": 86.3}, {"member": "Si(CH₃)₃–OH", "note": "Associative.", "ωB97M-V": 76.7, "PBE0-D3(BJ)": 79.6, "r²SCAN-D4": 78.6, "LC-ωPBE-D3(BJ)": 78.4, "ωB97M-V in C-PCM": 85.0}], "agreement": {"margin": 4.0, "all methods": {"on_each_member's_sign": {"agree": 4, "disagree": 0}, "on_each_pair's_order": {"agree": 0, "disagree": 4, "too_close_to_tell": 2}}, "PBE0-D3(BJ) against ωB97M-V": {"on_each_member's_sign": {"agree": 4, "disagree": 0}, "on_each_pair's_order": {"agree": 2, "disagree": 0, "too_close_to_tell": 4}, "mean_difference": -0.1, "mean_absolute_difference_as_percent_of_the_mean_size": 4.3, "mean_absolute_difference_in_changes_between_members_as_percent_of_their_mean_size": 120.3}, "r²SCAN-D4 against ωB97M-V": {"on_each_member's_sign": {"agree": 4, "disagree": 0}, "on_each_pair's_order": {"agree": 3, "disagree": 1, "too_close_to_tell": 2}, "mean_difference": -4.5, "mean_absolute_difference_as_percent_of_the_mean_size": 6.9, "mean_absolute_difference_in_changes_between_members_as_percent_of_their_mean_size": 191.9}, "LC-ωPBE-D3(BJ) against ωB97M-V": {"on_each_member's_sign": {"agree": 4, "disagree": 0}, "on_each_pair's_order": {"agree": 2, "disagree": 0, "too_close_to_tell": 4}, "mean_difference": 0.475, "mean_absolute_difference_as_percent_of_the_mean_size": 2.6, "mean_absolute_difference_in_changes_between_members_as_percent_of_their_mean_size": 76.8}, "ωB97M-V in C-PCM against ωB97M-V": {"on_each_member's_sign": {"agree": 4, "disagree": 0}, "on_each_pair's_order": {"agree": 1, "disagree": 2, "too_close_to_tell": 3}, "mean_difference": 8.3, "mean_absolute_difference_as_percent_of_the_mean_size": 10.3, "mean_absolute_difference_in_changes_between_members_as_percent_of_their_mean_size": 161.0}}}, {"quantity": "the path's highest free energy above the separate reactants at 25 °C, in kJ/mol", "methods_and_checks": ["Each cluster is a free molecule, whose name gives the bond that breaks after a dash, or as atoms 1 and 2 of its SMILES, and one step's rate isn't a film's etch rate. The functionals' values are def2-TZVPD single points by PySCF 2.15.1, in SMD water unless another continuum is named, on B3LYP-D4's structures, which a learned potential proposed, and with B3LYP-D4's vibrations. Any CCSD(T) is Psi4 1.11's DLPNO, with MP2's correction to the basis limit and ωB97M-V's solvation. The separate reactants are the cluster alone, and the etchant with its waters, each at 1 mol/L but for water, which is pure. Every method's barrier is along the path whose top is the lowest found by ωB97M-V, though it may start from a minimum beside that path, and every method's highest free energy is on that same path, which needn't be the lowest by the other methods. These calculations missed their check against measurements. ωB97M-V's barriers are 13 kJ/mol (17%) off on average for molecules in water, and order 49 of 53 clearly different pairs rightly, but its differences are about as far off as the measured ones are large. Against films' etch rates it's 27 kJ/mol (30%) off for Si, Ge and their compounds, and 44 (54%) too low for metals' oxides. It orders only 24 of 35 clear pairs of films rightly, and wrongly makes nitride faster than silica in dilute HF, and Ge slower than Si in H₂O₂.", "Water's own path also runs in such a bath, so a barrier above water's doesn't mean that this etchant slows the step."], "members": [{"member": "Si(OH)₃–OH", "ωB97M-V": 78.7, "PBE0-D3(BJ)": 75.7, "r²SCAN-D4": 68.1, "LC-ωPBE-D3(BJ)": 77.4, "ωB97M-V in C-PCM": 94.2}, {"member": "Si(CH₃)(OH)₂–OH", "ωB97M-V": 83.2, "PBE0-D3(BJ)": 79.1, "r²SCAN-D4": 73.7, "LC-ωPBE-D3(BJ)": 81.3, "ωB97M-V in C-PCM": 89.7}, {"member": "Si(CH₃)₂(OH)–OH", "ωB97M-V": 83.4, "PBE0-D3(BJ)": 87.2, "r²SCAN-D4": 83.6, "LC-ωPBE-D3(BJ)": 86.8, "ωB97M-V in C-PCM": 86.3}, {"member": "Si(CH₃)₃–OH", "ωB97M-V": 76.7, "PBE0-D3(BJ)": 79.6, "r²SCAN-D4": 78.6, "LC-ωPBE-D3(BJ)": 78.4, "ωB97M-V in C-PCM": 85.0}], "agreement": {"margin": 4.0, "all methods": {"on_each_member's_sign": {"agree": 4, "disagree": 0}, "on_each_pair's_order": {"agree": 0, "disagree": 4, "too_close_to_tell": 2}}, "PBE0-D3(BJ) against ωB97M-V": {"on_each_member's_sign": {"agree": 4, "disagree": 0}, "on_each_pair's_order": {"agree": 2, "disagree": 0, "too_close_to_tell": 4}, "mean_difference": -0.1, "mean_absolute_difference_as_percent_of_the_mean_size": 4.3, "mean_absolute_difference_in_changes_between_members_as_percent_of_their_mean_size": 120.3}, "r²SCAN-D4 against ωB97M-V": {"on_each_member's_sign": {"agree": 4, "disagree": 0}, "on_each_pair's_order": {"agree": 3, "disagree": 1, "too_close_to_tell": 2}, "mean_difference": -4.5, "mean_absolute_difference_as_percent_of_the_mean_size": 6.9, "mean_absolute_difference_in_changes_between_members_as_percent_of_their_mean_size": 191.9}, "LC-ωPBE-D3(BJ) against ωB97M-V": {"on_each_member's_sign": {"agree": 4, "disagree": 0}, "on_each_pair's_order": {"agree": 2, "disagree": 0, "too_close_to_tell": 4}, "mean_difference": 0.475, "mean_absolute_difference_as_percent_of_the_mean_size": 2.6, "mean_absolute_difference_in_changes_between_members_as_percent_of_their_mean_size": 76.8}, "ωB97M-V in C-PCM against ωB97M-V": {"on_each_member's_sign": {"agree": 4, "disagree": 0}, "on_each_pair's_order": {"agree": 1, "disagree": 2, "too_close_to_tell": 3}, "mean_difference": 8.3, "mean_absolute_difference_as_percent_of_the_mean_size": 10.3, "mean_absolute_difference_in_changes_between_members_as_percent_of_their_mean_size": 161.0}}}]}